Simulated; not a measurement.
{"formula": "FrHF2", "space_group": "I4/mcm", "property": "Bader charges", "method": {"name": "r²SCAN, with Bader's analysis of the density", "program": "our DFT code", "known_error": "In our tests on over 100 crystals, our DFT code's and VASP's mean charges of an element differed by 0.01 e in the median, and by about 0.3 e at most, in perchlorates, where our DFT code's match a calculation with all the electrons."}, "notes": ["A Bader charge is not an oxidation state: in a salt it's usually smaller, and in an alloy it also counts how the atoms share the space.", "Our own script averages the atoms' charges, and gives any maximum of the density on a bond between two like atoms of a non-metal or metalloid to those atoms.", "The values leave out spin–orbit coupling.", "The remaining notes are on the crystal's structure and ground state.", "Nearly all the compounds of Fr from which the hull is built are copies of like elements' compounds, so a missing competing phase is likelier than usual.", "The gap of a halide in r²SCAN is typically 25 to 35% too narrow, by our tests.", "With spin–orbit coupling a gap in r²SCAN is usually too narrow, so it needn't be nearer the real one than the gap without."], "values": {"mean_charges_e": {"Fr": 0.94, "H": 0.73, "F": -0.83}, "mean_basin_volumes_Å3": {"Fr": 39.9, "H": 1.0, "F": 18.3}}, "structure": {"cell": {"a": 6.231, "c": 8.069}, "sites": [["Fr", "4a", 0, 0, 0.25], ["H", "4d", 0, 0.5, 0], ["F", "8h", 0.1292, 0.6292, 0]], "relaxed_in": "r²SCAN", "starting_structure": "a guess, made by putting other elements into another crystal's structure, with its cell estimated from like compounds, by learned potentials and a fit to DFT's volumes"}, "ground_state": {"method": "r²SCAN", "program": "our DFT code", "energy_above_hull_meV_per_atom": 0, "magnetic_order": "none"}, "run_times": {"this_property": ["Our DFT code, r²SCAN single point with Bader charges (8 atoms, 7×7×7 k-mesh): 12 s on 4 vCPUs (Intel Xeon)."]}}